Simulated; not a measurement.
{"formula": "Ra2PaF11", "space_group": "Ibam", "property": "electric field gradients and quadrupole couplings", "method": {"name": "r²SCAN", "program": "dft", "known_error": "In our tests on 74 crystals, 83 quadrupole couplings of various elements lay typically 10% from the measured ones, and within 25% four times in five, though small ones can be far off."}, "notes": ["The gradients are for atoms at rest. Vzz is the tensor's principal value of largest size. A site's number counts its element's sites in the structure's order. The gradients are calculated with harder PAW data than usual, which can change the gradients at elements other than Pa by about a tenth.", "Spin–orbit coupling is left out, which can move the gradients at and beside Pa. In our tests it moved some heavy elements' by next to nothing, and Bi's in Bi₂Se₃ by over half.", "The remaining notes are on the crystal's structure and ground state.", "Nearly all the compounds of Ra from which the hull is built are copies of like elements' compounds, so a missing competing phase is likelier than usual.", "Few compounds of Pa have been made, so a missing competing phase is likelier than usual.", "DFT overbinds the F₃⁻ ion. In our test of the free ion, F⁻ and F₂ bind by 1.03 eV in CCSD(T), but by 1.76 in r²SCAN and 1.24 in HSE06. So a crystal that holds it can seem more stable than it is, by about that difference for each ion. In our tests on three salts of Br₃⁻ and I₃⁻, which are measured from the solid halogens, r²SCAN and HSE06 differed by under 0.1 eV, against 0.6 to 0.7 for those of F₃⁻.", "Where empty 5f levels set the gap, that in r²SCAN can be far narrower than a hybrid functional's, and we haven't tested it against measurement.", "With spin–orbit coupling a gap in r²SCAN is usually too narrow, so it needn't be nearer the real one than the gap without."], "caution": "Some of these results are doubtful; see the notes after them.", "values": {"sites": {"Ra": {"Vzz_1e21_V_per_m2": 29.3, "asymmetry": 0.94}, "Pa": {"Vzz_1e21_V_per_m2": 42.5, "asymmetry": 0.29, "Vzz_axis": "along c"}, "F1": {"Vzz_1e21_V_per_m2": 57.4, "asymmetry": 0.05}, "F2": {"Vzz_1e21_V_per_m2": 29.3, "asymmetry": 0.08}, "F3": {"Vzz_1e21_V_per_m2": 3.72, "asymmetry": 0.2}, "F4": {"Vzz_1e21_V_per_m2": 3.44, "asymmetry": 0.08}}}, "structure": {"cell": {"a": 9.405, "b": 11.039, "c": 10.881}, "sites": [["Ra", "8j", 0.3085, 0.2321, 0], ["Pa", "4a", 0, 0, 0.25], ["F", "4d", 0.5, 0, 0], ["F", "8j", -0.0719, 0.6393, 0], ["F", "16k", 0.0747, 0.1579, 0.1395], ["F", "16k", 0.1794, 0.0641, 0.3607]], "relaxed_in": "r²SCAN", "starting_structure": "a guess, made by putting other elements into another crystal's structure, with its cell estimated from like compounds, by learned potentials and a fit to DFT's volumes"}, "ground_state": {"method": "r²SCAN", "program": "dft", "energy_above_hull_meV_per_atom": 1, "magnetic_order": "none"}, "notes_on_the_results": {"notes": ["Where the asymmetry is near 1, Vzz's sign and axis say little.", "The remaining notes are on the crystal's structure and ground state.", "The crystal's relaxation moved far from the starting structure."]}, "run_times": {"this_property": ["r²SCAN single point with electric field gradients (28 atoms, 72 k-points, 800 eV cutoff): 40 s on 16 vCPUs (Intel Xeon)."]}}